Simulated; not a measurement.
{"material": "I4₁md TaP(001) on P4₂/mmc PtS(101)", "family": "metals on semiconductors and insulators", "design": {"substrate": "PtS", "film": "TaP", "fit": 1}, "method": "One abrupt interface between two stoichiometric slabs in vacuum, at 0 K, with the film strained to the substrate. The bulk runs that line the slabs up are on that build too, but HSE06's edges are from an earlier one, and keep the places that they have there against the middle of r²SCAN+rVV10's gap. Indices are on the axes of each space group's standard setting. Each crystal was relaxed beforehand in r²SCAN+rVV10 in VASP. The learned potential PET-MAD ranked its faces and endings, and with D3 chose the arrangement, and but for magnetic metals and some other magnets set the film's thinning and inner displacements and each slab's far face, which DFT holds as they are. On earlier builds of our DFT code (PAW, 480 eV, dipole correction), r²SCAN+rVV10 first relaxed up to 6 Å on each side of the interface, and the same atoms of each slab alone, for up to three pairs of endings. The reported pair is the one that then had the highest work of separation less the cost of its two cuts, which is the potential's less what the bare slabs gain in DFT. The (001) of TaP is cut with its metal outermost. Wherever its bare slab's outer plane isn't yet wholly of P, the method starts that slab again with its outer bilayer slid and turned over, so that each Ta lies over an atom of P in the next bilayer, and each P over one of Ta. The film is then joined to the substrate again. PET-MAD, with D3, tries 48 placings of the two relaxed slabs as rigid bodies, and r²SCAN+rVV10 relaxes the best. That cell ends 0.58 J/m² above the first, so the first is reported. In the reported joined cell, TaP's outer plane is still wholly of Ta. The other bare slab is the search's own, and may not be its lowest. Band edges are those of the unstrained bulk crystals in HSE06, plus any spin–orbit shift, lined up by the atoms' potentials in each slab's middle, and followed to the interface along any field there. The spin–orbit shifts of PtS are from r²SCAN in VASP.", "check_against_measurements": {"summary": "The barriers were compared with published measurements on 249 pairs, whatever face was measured and with a pair's two barriers related by its measured gap, and were 0.45 eV off for electrons and 0.53 for holes (root mean square), with the largest misses on wide gaps. Their differences between two substrates under one metal beat predicting none, though for electrons only narrowly without the gaps of over 5 eV, but those between two metals on one substrate didn't: they were 0.44 eV off against 0.38, though 70% of those measured at 0.2 eV or more had the right sign. The works were compared with those of 62 pairs, mostly from liquid drops on ceramics or glass and then raised by 28% (the median by which the solid metals' calculated surface energies exceed their liquids' measured surface tensions), and were 0.76 J/m² too high on average, most of all on nitrides, SiC and diamond, and their differences were worse than predicting none (1.04 against 0.54 J/m²). The dipole is unchecked. Where two metals' barriers were calculated to differ by 0.65 eV or more, the measured difference was typically a third of that, so a ranking of metals is the calculation's, and may not hold in real contacts. The 25 electron barriers that were calculated at 0.6 eV or less, with 1.5 eV or more for holes, were 0.5 eV too low on average. About a fifth of the library was added after this comparison: most of its magnets, ordered alloys and semimetals, every crystal of over 24 atoms, and those with Pr, Nd or a noble gas. Eleven electron barriers with those metals, seven of them Cr's, were then 0.77 eV off, or 0.43 without Cr on BN, which was 2.2 eV too low. Three more were stopped unfinished.", "properties": {"electron barrier": {"bar": "missed, with an error in a change of substrate of 0.63 eV, against a bar of 0.40 and 1.31 for predicting no change", "least_change_taken_as_resolved": "0.65 eV"}, "hole barrier": {"bar": "missed, with an error in a change of substrate of 0.80 eV, against a bar of 0.40 and 1.71 for predicting no change", "least_change_taken_as_resolved": "0.8 eV"}}, "failed": {"a barrier's change between two metals on one substrate": "an error of 0.44 eV, against a bar of 0.40 and 0.38 for predicting no change", "work of separation": "an error in a change of 1.04 J/m², against a bar of 0.45 and 0.54 for predicting no change"}}, "known_limit": "Against measurements of liquid metals on crystals with a gap, this method's works of separation did worse than predicting no change. They are those of ideal, clean faces, and can be many times the measured ones, above all on diamond, SiC and nitrides.", "warnings": ["Nothing tests how far the two crystals would react in time, or whether this interface could be grown. Other faces, endings or oxygen contents can give very different values."], "caution": "Some of these results are doubtful; see the notes after them.", "substrate": {"formula": "PtS", "space_group": "P4_2/mmc", "lattice_lengths_A": [3.476, 3.476, 6.121], "face": "(101)", "cells_in_the_ending": 1, "outer_planes_before_relaxing": "S, Pt₂ at 0.8 Å, S at 1.5 Å", "on_the_relaxed_bare_face": "each element's outermost atom lies at a depth of 0.0 Å for S and 0.8 Å for Pt", "hse06_gap_eV": 1.54, "r2scan_rvv10_gap_without_spin_orbit_coupling_eV": 0.82, "spin_orbit_coupling_included": true, "bare_ionisation_energy_eV": 6.03, "bare_electron_affinity_eV": 4.49}, "film": {"formula": "TaP", "space_group": "I4_1md", "lattice_lengths_A": [3.318, 3.318, 11.35], "face": "(001)", "cells_in_the_ending": 1, "outer_planes_before_relaxing": "Ta, P at 0.9 Å, Ta at 2.8 Å", "on_the_relaxed_bare_face": "each element's outermost atom lies at a depth of 0.0 Å for P and 0.9 Å for Ta", "note": "The lattice lengths are the unstrained crystal's, and the bare levels the strained film's.", "bare_work_function_eV": 4.44}, "fit": "9 cells of TaP(001) on 4 of PtS(101), with [100] along [1-2-1], in 97.9 Å² and 218 atoms; the film is strained by +0.0% and −1.2% in the plane and +0.7% along its normal", "values": {"electron_barrier_eV": 0.59, "hole_barrier_eV": 0.95, "work_of_separation_J_per_m2": 1.86, "shortest_distance_across_A": 2.38, "interface_dipole_eV": -0.64}, "standard_errors": {}, "definitions": {"electron_barrier_eV": "The substrate's conduction edge less the Fermi level.", "hole_barrier_eV": "The Fermi level less the substrate's valence edge.", "work_of_separation_J_per_m2": "The energy to part the interface into two relaxed slabs, with the film still strained.", "shortest_distance_across_A": "The shortest distance between an atom of the substrate and one of the film.", "interface_dipole_eV": "How far joining raises the film's levels against the substrate's, from where a common vacuum level puts them."}, "search": ["the learned potential PET-MAD, with D3's dispersion, relaxed 32 placings, and has a work of separation of 3.79 J/m² for this one, against its own bare slabs", "PtS ends, before relaxing and in one cell of its face, in S, Pt₂ at 0.8 Å, S at 1.5 Å", "TaP ends, before relaxing and in one cell of its face, in Ta, P at 0.9 Å, Ta at 2.8 Å"], "other_endings": [], "bonding": "shortest distance across 2.38 Å (Ta–S, the film's atom first); contacts within 1.17 times their covalent radii and 0.7 Å of both atoms' shortest: Ta–S 8.2 per nm² at 2.38–2.83 Å, Ta–Pt 13.3 per nm² at 2.68–3.36 Å", "structure": {"cell_A": [[6.953, 7.04, 0.0], [-6.953, 7.04, 0.0], [0.0, 0.0, 50.4]], "symbols": "S Pt Pt S S Pt Pt S S Pt Pt S S Pt Pt S S Pt Pt S S Pt Pt S S Pt Pt S S Pt Pt S S Pt Pt S S Pt Pt S S Pt Pt S S Pt Pt S S Pt Pt S S Pt Pt S S Pt Pt S S Pt Pt S S Pt Pt S S Pt Pt S S Pt Pt S S Pt Pt S S Pt Pt S S Pt Pt S S Pt Pt S S Pt Pt S S Pt Pt S S Pt Pt S S Pt Pt S S Pt Pt S S Pt Pt S S Pt Pt S S Pt Pt S S Pt Pt S P Ta P Ta P Ta P Ta P Ta P Ta P Ta P Ta P Ta P Ta P Ta P Ta P Ta P Ta P Ta P Ta P Ta P Ta P Ta P Ta P Ta P Ta P Ta P Ta P Ta P Ta P Ta P Ta P Ta P Ta P Ta P Ta P Ta P Ta P Ta P Ta P Ta P Ta P Ta P Ta P Ta P Ta P Ta P Ta P Ta", "substrate_atoms": 128, "positions_from_the_learned_potential_A": [[-3.48, 10.49, 6.88], [-1.74, 9.18, 7.67], [3.48, 5.55, 7.69], [-3.48, 7.8, 8.33], [3.48, 5.12, 9.89], [-1.74, 10.82, 10.6], [-3.48, 7.31, 10.61], [-3.47, 9.49, 11.37], [3.48, 6.83, 12.87], [5.21, 5.5, 13.63], [-3.48, 9.01, 13.63], [3.48, 4.16, 14.38], [-3.48, 8.54, 15.89], [-1.74, 7.21, 16.65], [3.48, 3.69, 16.65], [3.48, 5.88, 17.41], [-3.48, 10.26, 18.92], [-1.74, 8.93, 19.67], [3.48, 5.41, 19.67], [-3.48, 7.6, 20.43], [3.48, 4.94, 21.94], [-1.74, 10.65, 22.7], [-3.48, 7.13, 22.7], [-3.48, 9.31, 23.45], [3.48, 6.65, 24.97], [5.21, 5.32, 25.74], [-3.44, 8.84, 25.69], [3.48, 3.97, 26.47], [-3.49, 8.27, 27.88], [-1.76, 7.11, 28.9], [-3.58, 10.31, 28.86], [3.4, 5.5, 29.3], [-0.0, 3.45, 6.88], [1.74, 2.14, 7.67], [0.0, 5.55, 7.69], [0.0, 0.76, 8.33], [0.0, 5.12, 9.89], [1.74, 3.78, 10.6], [0.0, 0.27, 10.61], [0.0, 2.45, 11.37], [-0.0, 6.83, 12.87], [1.74, 5.5, 13.63], [-0.0, 1.98, 13.63], [0.0, 4.16, 14.38], [-0.0, 1.5, 15.89], [-5.21, 7.21, 16.65], [-0.0, 3.69, 16.65], [0.0, 5.88, 17.41], [0.0, 3.22, 18.92], [1.74, 1.89, 19.67], [0.0, 5.41, 19.67], [0.0, 0.56, 20.43], [-0.0, 4.94, 21.94], [1.74, 3.61, 22.7], [0.0, 0.09, 22.7], [-0.0, 2.28, 23.45], [-0.0, 6.65, 24.96], [1.74, 5.32, 25.72], [-0.03, 1.8, 25.69], [0.0, 3.98, 26.48], [0.02, 1.23, 27.89], [-5.21, 6.86, 28.43], [0.12, 3.26, 28.87], [0.18, 5.48, 29.36], [-0.0, 10.49, 6.88], [1.74, 9.18, 7.67], [0.0, 12.59, 7.69], [0.0, 7.8, 8.33], [0.0, 12.16, 9.89], [1.74, 10.82, 10.6], [0.0, 7.31, 10.61], [0.0, 9.49, 11.37], [-0.0, 13.87, 12.87], [-5.21, 5.5, 13.63], [0.0, 9.01, 13.63], [-0.0, 11.2, 14.38], [-0.0, 8.54, 15.89], [1.74, 7.21, 16.65], [-0.0, 10.73, 16.65], [-0.0, 12.92, 17.41], [-0.0, 10.26, 18.92], [1.74, 8.93, 19.67], [-0.0, 12.45, 19.67], [-0.0, 7.6, 20.43], [-0.0, 11.98, 21.94], [1.74, 10.65, 22.7], [0.0, 7.13, 22.7], [-0.0, 9.31, 23.45], [-0.01, 13.68, 24.96], [-5.21, 5.34, 25.75], [-0.02, 8.84, 25.72], [0.0, 11.02, 26.48], [0.01, 8.31, 28.0], [1.77, 6.95, 28.54], [0.26, 10.4, 28.84], [0.05, 12.61, 29.38], [3.48, 10.49, 6.88], [-1.74, 2.14, 7.67], [-3.47, 5.55, 7.69], [3.48, 7.8, 8.33], [-3.47, 5.12, 9.89], [-1.74, 3.78, 10.6], [3.48, 7.31, 10.61], [3.48, 9.49, 11.37], [-3.48, 6.83, 12.87], [-1.74, 5.5, 13.63], [3.48, 9.01, 13.63], [-3.48, 4.16, 14.38], [3.48, 8.54, 15.89], [5.21, 7.21, 16.65], [-3.48, 3.69, 16.65], [-3.48, 5.88, 17.41], [3.48, 10.26, 18.92], [-1.74, 1.89, 19.67], [-3.48, 5.41, 19.67], [3.48, 7.6, 20.43], [-3.48, 4.94, 21.94], [-1.74, 3.61, 22.7], [3.48, 7.13, 22.7], [3.48, 9.31, 23.45], [-3.46, 6.64, 24.96], [-1.73, 5.32, 25.73], [3.51, 8.84, 25.72], [-3.47, 3.99, 26.48], [3.5, 8.32, 27.97], [5.27, 7.04, 28.79], [3.28, 10.41, 28.84], [-3.51, 5.59, 29.41], [-2.86, 6.58, 43.52], [-5.17, 6.58, 42.59], [-4.01, 7.75, 40.65], [-4.01, 5.41, 39.67], [-5.17, 6.58, 37.8], [-2.86, 6.58, 36.84], [-4.02, 5.41, 34.95], [-4.04, 7.78, 34.01], [-2.88, 6.61, 32.18], [-0.57, 6.55, 31.36], [-0.54, 8.93, 43.52], [-2.85, 8.93, 42.59], [-1.7, 10.1, 40.65], [-1.7, 7.75, 39.67], [-2.86, 8.93, 37.8], [-0.54, 8.93, 36.84], [-1.7, 7.76, 34.95], [-1.69, 10.09, 34.0], [-0.51, 8.92, 32.05], [1.77, 9.04, 31.01], [1.78, 11.27, 43.52], [-0.54, 11.27, 42.59], [0.62, 12.45, 40.65], [0.62, 10.1, 39.67], [-0.54, 11.27, 37.8], [1.78, 11.27, 36.84], [0.63, 10.09, 34.94], [0.62, 12.45, 34.02], [1.78, 11.27, 32.15], [-2.86, 4.23, 31.32], [-0.54, 4.23, 43.52], [-2.85, 4.23, 42.59], [-1.7, 5.41, 40.65], [-1.7, 3.06, 39.67], [-2.86, 4.23, 37.8], [-0.54, 4.23, 36.84], [-1.69, 3.06, 34.95], [-1.69, 5.4, 34.04], [-0.53, 4.21, 32.14], [1.78, 4.24, 31.11], [1.78, 6.58, 43.52], [-0.54, 6.58, 42.59], [0.62, 7.75, 40.65], [0.62, 5.41, 39.67], [-0.54, 6.58, 37.8], [1.78, 6.58, 36.84], [0.63, 5.4, 34.94], [0.61, 7.76, 34.0], [1.78, 6.64, 32.09], [4.11, 6.55, 31.34], [4.1, 8.93, 43.52], [1.78, 8.93, 42.59], [2.94, 10.1, 40.65], [2.94, 7.75, 39.67], [1.78, 8.93, 37.8], [4.1, 8.93, 36.84], [2.93, 7.76, 34.94], [2.96, 10.1, 33.99], [4.09, 8.91, 32.04], [-0.54, 1.93, 31.14], [1.78, 1.89, 43.52], [-0.54, 1.89, 42.59], [0.62, 3.06, 40.65], [0.62, 0.71, 39.67], [-0.54, 1.89, 37.8], [1.78, 1.89, 36.84], [0.61, 0.72, 34.95], [0.64, 3.04, 33.99], [1.79, 1.88, 32.02], [-2.85, 8.94, 31.13], [4.1, 4.23, 43.52], [1.78, 4.23, 42.59], [2.94, 5.41, 40.65], [2.94, 3.06, 39.67], [1.78, 4.23, 37.8], [4.1, 4.23, 36.84], [2.94, 3.07, 34.94], [2.94, 5.41, 34.0], [4.09, 4.19, 32.12], [-0.51, 11.28, 31.32], [6.41, 6.58, 43.52], [4.1, 6.58, 42.59], [5.26, 7.75, 40.65], [5.26, 5.41, 39.67], [4.1, 6.58, 37.8], [6.41, 6.58, 36.84], [5.25, 5.41, 34.94], [5.24, 7.77, 34.03], [6.42, 6.64, 32.17], [-5.16, 6.55, 31.23]], "relaxed_positions_A": [[-3.48, 10.49, 6.88], [-1.74, 9.18, 7.67], [3.48, 5.55, 7.69], [-3.48, 7.8, 8.33], [3.48, 5.12, 9.89], [-1.74, 10.82, 10.6], [-3.48, 7.31, 10.61], [-3.47, 9.49, 11.37], [3.48, 6.83, 12.87], [5.21, 5.5, 13.63], [-3.48, 9.01, 13.63], [3.48, 4.16, 14.38], [-3.48, 8.54, 15.89], [-1.74, 7.21, 16.65], [3.48, 3.69, 16.65], [3.48, 5.88, 17.41], [-3.48, 10.26, 18.92], [-1.74, 8.93, 19.67], [3.48, 5.41, 19.67], [-3.48, 7.6, 20.43], [3.48, 4.94, 21.94], [-1.74, 10.65, 22.7], [-3.48, 7.13, 22.7], [-3.48, 9.31, 23.45], [3.49, 6.65, 24.96], [5.21, 5.31, 25.73], [-3.46, 8.84, 25.71], [3.47, 3.98, 26.48], [-3.5, 8.25, 27.92], [-1.76, 6.92, 28.69], [-3.63, 10.28, 28.92], [3.3, 5.44, 29.39], [-0.0, 3.45, 6.88], [1.74, 2.14, 7.67], [0.0, 5.55, 7.69], [0.0, 0.76, 8.33], [0.0, 5.12, 9.89], [1.74, 3.78, 10.6], [0.0, 0.27, 10.61], [0.0, 2.45, 11.37], [0.0, 6.83, 12.87], [1.74, 5.5, 13.63], [0.0, 1.98, 13.63], [0.0, 4.16, 14.38], [0.0, 1.5, 15.89], [-5.21, 7.21, 16.65], [0.0, 3.69, 16.65], [0.0, 5.88, 17.41], [0.0, 3.22, 18.92], [1.74, 1.89, 19.67], [0.0, 5.41, 19.67], [0.0, 0.56, 20.43], [0.0, 4.94, 21.94], [1.74, 3.61, 22.7], [0.0, 0.09, 22.7], [0.0, 2.28, 23.45], [-0.01, 6.64, 24.96], [1.74, 5.31, 25.71], [-0.0, 1.8, 25.7], [0.01, 3.98, 26.48], [-0.01, 1.22, 27.91], [-5.26, 6.81, 28.5], [0.12, 3.25, 28.93], [0.09, 5.47, 29.33], [-0.0, 10.49, 6.88], [1.74, 9.18, 7.67], [0.0, 12.59, 7.69], [0.0, 7.8, 8.33], [0.0, 12.16, 9.89], [1.74, 10.82, 10.6], [0.0, 7.31, 10.61], [0.0, 9.49, 11.37], [0.0, 13.87, 12.87], [-5.21, 5.5, 13.63], [0.0, 9.01, 13.63], [0.0, 11.2, 14.38], [0.0, 8.54, 15.89], [1.74, 7.21, 16.65], [0.0, 10.73, 16.65], [0.0, 12.92, 17.41], [0.0, 10.26, 18.92], [1.74, 8.93, 19.67], [0.0, 12.45, 19.67], [0.0, 7.6, 20.43], [0.0, 11.98, 21.94], [1.74, 10.65, 22.7], [0.0, 7.13, 22.7], [0.0, 9.31, 23.45], [-0.0, 13.68, 24.96], [-5.21, 5.3, 25.7], [-0.03, 8.83, 25.72], [0.0, 11.02, 26.48], [0.01, 8.29, 27.97], [1.73, 6.85, 28.46], [0.27, 10.37, 28.86], [-0.0, 12.56, 29.41], [3.48, 10.49, 6.88], [-1.74, 2.14, 7.67], [-3.47, 5.55, 7.69], [3.48, 7.8, 8.33], [-3.47, 5.12, 9.89], [-1.74, 3.78, 10.6], [3.48, 7.31, 10.61], [3.48, 9.49, 11.37], [-3.48, 6.83, 12.87], [-1.74, 5.5, 13.63], [3.48, 9.01, 13.63], [-3.48, 4.16, 14.38], [3.48, 8.54, 15.89], [5.21, 7.21, 16.65], [-3.48, 3.69, 16.65], [-3.48, 5.88, 17.41], [3.48, 10.26, 18.92], [-1.74, 1.89, 19.67], [-3.48, 5.41, 19.67], [3.48, 7.6, 20.43], [-3.48, 4.94, 21.94], [-1.74, 3.61, 22.7], [3.48, 7.13, 22.7], [3.48, 9.31, 23.45], [-3.47, 6.64, 24.96], [-1.73, 5.31, 25.72], [3.5, 8.84, 25.73], [-3.48, 3.98, 26.49], [3.46, 8.29, 27.98], [5.22, 6.89, 28.69], [3.24, 10.38, 28.88], [-3.51, 5.56, 29.42], [-2.85, 6.59, 43.61], [-5.16, 6.59, 42.68], [-4.0, 7.76, 40.74], [-4.0, 5.42, 39.77], [-5.16, 6.59, 37.89], [-2.85, 6.59, 36.93], [-4.0, 5.42, 35.04], [-4.02, 7.79, 34.07], [-2.86, 6.6, 32.23], [-0.58, 6.57, 31.35], [-0.53, 8.94, 43.61], [-2.84, 8.94, 42.68], [-1.69, 10.11, 40.74], [-1.69, 7.76, 39.77], [-2.84, 8.94, 37.89], [-0.53, 8.94, 36.93], [-1.69, 7.77, 35.04], [-1.68, 10.1, 34.07], [-0.52, 8.92, 32.1], [1.75, 9.02, 31.03], [1.79, 11.28, 43.61], [-0.53, 11.28, 42.68], [0.63, 12.46, 40.74], [0.63, 10.11, 39.77], [-0.53, 11.28, 37.89], [1.79, 11.28, 36.93], [0.63, 10.1, 35.03], [0.63, 12.46, 34.09], [1.78, 11.27, 32.24], [-2.88, 4.24, 31.35], [-0.53, 4.24, 43.61], [-2.84, 4.24, 42.68], [-1.69, 5.42, 40.74], [-1.69, 3.07, 39.77], [-2.84, 4.25, 37.89], [-0.53, 4.24, 36.93], [-1.68, 3.07, 35.04], [-1.68, 5.41, 34.1], [-0.55, 4.22, 32.2], [1.76, 4.22, 31.18], [1.79, 6.59, 43.61], [-0.53, 6.59, 42.68], [0.63, 7.76, 40.74], [0.63, 5.42, 39.77], [-0.53, 6.59, 37.89], [1.79, 6.59, 36.93], [0.64, 5.41, 35.03], [0.62, 7.76, 34.05], [1.78, 6.64, 32.12], [4.17, 6.6, 31.34], [4.11, 8.94, 43.61], [1.79, 8.94, 42.68], [2.95, 10.11, 40.74], [2.95, 7.76, 39.77], [1.79, 8.94, 37.89], [4.11, 8.94, 36.93], [2.94, 7.76, 35.03], [2.96, 10.11, 34.07], [4.07, 8.91, 32.12], [-0.56, 1.91, 31.14], [1.79, 1.9, 43.61], [-0.53, 1.9, 42.68], [0.63, 3.07, 40.74], [0.63, 0.72, 39.77], [-0.53, 1.9, 37.89], [1.79, 1.9, 36.93], [0.62, 0.73, 35.04], [0.64, 3.06, 34.05], [1.79, 1.89, 32.1], [-2.86, 8.93, 31.14], [4.11, 4.24, 43.61], [1.79, 4.24, 42.68], [2.95, 5.42, 40.74], [2.95, 3.07, 39.77], [1.79, 4.25, 37.89], [4.11, 4.24, 36.93], [2.95, 3.08, 35.03], [2.95, 5.43, 34.04], [4.11, 4.19, 32.19], [-0.52, 11.27, 31.35], [6.42, 6.59, 43.61], [4.11, 6.59, 42.68], [5.27, 7.76, 40.74], [5.27, 5.42, 39.77], [4.11, 6.59, 37.89], [6.43, 6.59, 36.93], [5.26, 5.41, 35.03], [5.25, 7.77, 34.08], [6.45, 6.63, 32.21], [-5.12, 6.57, 31.29]], "largest_force_eV_per_A": 0.064}, "notes_on_the_results": {"warnings": ["TaP has few states at its Fermi level, which its faces, strain or doping can therefore move, and it's calculated without spin–orbit coupling.", "Alone, the slab of TaP has rearranged, moving an atom of Ta by 2.0 Å. Its bare levels are that slab's, and the work is measured against it.", "The new slab is one more start, and not a search of the face's reconstructions, and the second joined cell is one more placing. A lower joined cell would have a higher work, and could have another line-up and dipole. The comparison with measurements had each search's own bare slabs and joined cell, so it doesn't test a work that is found this way."]}, "run_times": ["structure search with the learned potential PET-MAD and D3 (218 atoms): 557 s on 16 vCPUs (AMD EPYC).", "r²SCAN+rVV10 potentials and edges of a bulk crystal in our DFT code (4 atoms): 8 s on 16 vCPUs (Intel Xeon).", "HSE06 band edges of a bulk crystal in our DFT code (4 atoms): 8 s on 16 vCPUs (Intel Xeon).", "r²SCAN+rVV10 relaxation of a slab in our DFT code, 3 runs (90 to 218 atoms): 99 to 1,399 s each on 16 vCPUs (AMD EPYC, Intel Xeon).", "r²SCAN+rVV10 single point of a slab in our DFT code (218 atoms): 430 s on 60 vCPUs (AMD EPYC).", "r²SCAN+rVV10 single point of a slab in our DFT code, 2 runs (90 to 128 atoms): 118 to 175 s each on 16 vCPUs (AMD EPYC).", "r²SCAN+rVV10 single point of a slab in our DFT code, 2 runs (218 atoms): 335 to 381 s each on 60 vCPUs (AMD EPYC).", "r²SCAN+rVV10 single point of a slab in our DFT code, 3 runs (90 to 128 atoms): 82 to 270 s each on 16 vCPUs (AMD EPYC, Intel Xeon).", "potentials and band edges of a bulk crystal in our DFT code, in r²SCAN+rVV10 (4 atoms): 5 s on 16 vCPUs (Intel Xeon).", "r²SCAN+rVV10 relaxation of a slab in our DFT code (90 atoms): 283 s on 16 vCPUs (AMD EPYC).", "search of a film's placings with the learned potential PET-MAD and D3 (218 atoms): 101 s on 16 vCPUs (AMD EPYC).", "r²SCAN+rVV10 relaxation of a slab in our DFT code (218 atoms): 565 s on 32 vCPUs (AMD EPYC).", "HSE06 band edges of PtS, at listed points and over the zone, in our DFT code (4 atoms): 7 s on 16 vCPUs (AMD EPYC)."]}